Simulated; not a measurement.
{"material": "amorphous Si₇₀Al₃₀ oxynitride with 17% N", "family": "silicate, aluminate and oxynitride glasses", "design": {"Al": 30, "Mg": 0, "Sr": 0, "La": 0, "Y": 0, "Sc": 0, "Ta": 0, "Ti": 0, "nitrogen": 17}, "nominal_atomic_percent": {"Si": 25.88, "Al": 11.09, "O": 52.32, "N": 10.72}, "method": "One small cell of this glass, which a learned potential quenched from the melt. r²SCAN in the DFT code relaxed the atoms without spin, in a cell whose volume the potential had set, and HSE06 was run on the result. A gap lies between a cell's highest filled and lowest empty levels at Γ, so tail and defect states count. The formation energy is from the elements' crystals and O₂ and N₂ molecules, with no correction. The quench is many orders of magnitude faster than any real melt's, and the glass has no hydrogen or pores, so a deposited film may be denser or lighter. This composition may crystallise, unmix or lose nitrogen when it is really melted.", "check_against_measurements": "None of these values has been checked against measurements.", "atoms_in_the_cell": {"Al": 10, "N": 8, "O": 43, "Si": 20}, "shows_crystalline_order": false, "formation_energy_ev_per_atom": -2.633, "r2scan_gap_ev": 3.809, "hse06_gap_ev": 4.798, "relaxation": {"converged": true, "steps": 6, "energy_change_ev": -0.073, "largest_force_left_ev_per_angstrom": 0.032}, "structure_from_the_learned_potential": {"cubic_cell_side_angstrom": 10.212, "positions_angstrom": {"Al": [[9.355, 2.588, 1.907], [3.82, 8.359, 6.411], [2.688, 3.26, 7.893], [9.741, 5.952, 7.516], [6.447, 1.417, 8.794], [3.513, 0.449, 0.113], [5.602, 4.466, 8.712], [7.331, 3.218, 6.847], [0.635, 4.684, 3.985], [10.049, 3.162, 6.665]], "N": [[1.833, 0.62, 9.578], [9.218, 6.67, 9.123], [3.491, 7.065, 2.376], [5.041, 9.713, 6.431], [0.768, 6.627, 1.164], [6.859, 0.504, 4.309], [6.824, 3.339, 4.955], [0.521, 3.248, 5.027]], "O": [[6.792, 3.105, 8.629], [3.512, 2.031, 7.015], [4.821, 3.658, 10.196], [3.665, 9.95, 3.089], [1.326, 8.17, 9.063], [8.258, 5.992, 1.268], [6.52, 5.751, 9.397], [1.326, 5.565, 7.753], [3.488, 7.655, 4.914], [2.804, 4.573, 1.647], [7.169, 6.077, 4.842], [0.071, 9.988, 7.668], [5.771, 8.503, 2.891], [2.77, 9.696, 7.383], [7.161, 8.071, 0.066], [2.325, 3.153, 9.753], [8.927, 4.396, 7.133], [9.575, 8.965, 0.333], [10.112, 4.246, 2.3], [2.098, 5.536, 4.073], [0.175, 1.578, 2.83], [9.599, 6.128, 3.637], [7.694, 2.494, 2.478], [8.853, 1.884, 6.798], [6.052, 4.697, 6.86], [3.723, 4.652, 8.046], [0.963, 2.663, 7.951], [4.725, 5.328, 4.453], [7.746, 9.9, 1.905], [4.68, 0.803, 8.949], [6.408, 1.454, 6.976], [3.613, 7.183, 7.601], [7.534, 0.381, 9.601], [9.939, 2.408, 0.226], [8.007, 9.686, 6.411], [8.169, 8.295, 3.998], [2.469, 1.754, 4.023], [5.066, 2.126, 3.279], [2.944, 6.248, 9.917], [3.415, 1.843, 1.414], [9.412, 6.917, 6.071], [0.231, 0.53, 5.234], [4.099, 9.2, 0.759]], "Si": [[0.996, 2.097, 9.56], [6.686, 2.179, 3.721], [3.685, 1.348, 3.072], [4.102, 0.589, 7.355], [3.482, 6.342, 4.006], [7.993, 9.421, 0.375], [8.542, 6.898, 4.735], [4.259, 8.629, 2.266], [0.114, 7.603, 10.024], [2.505, 6.194, 1.25], [1.437, 9.658, 8.429], [7.727, 6.567, 9.982], [9.688, 5.814, 1.957], [7.124, 9.339, 3.283], [6.114, 4.87, 5.216], [6.554, 0.154, 5.968], [2.802, 6.037, 8.313], [9.376, 0.356, 6.466], [3.464, 3.438, 0.734], [0.829, 1.753, 4.27]]}}, "structure_relaxed_by_dft": {"cubic_cell_side_angstrom": 10.212, "positions_angstrom": {"Al": [[9.359, 2.577, 1.912], [3.834, 8.332, 6.413], [2.686, 3.232, 7.88], [9.709, 5.969, 7.52], [6.47, 1.417, 8.797], [3.511, 0.443, 0.116], [5.607, 4.471, 8.712], [7.301, 3.224, 6.836], [0.632, 4.696, 4.002], [10.034, 3.175, 6.676]], "N": [[1.823, 0.598, 9.584], [9.177, 6.701, 9.111], [3.504, 7.062, 2.362], [5.058, 9.693, 6.439], [0.758, 6.61, 1.147], [6.848, 0.514, 4.311], [6.835, 3.348, 4.945], [0.532, 3.256, 5.045]], "O": [[6.796, 3.111, 8.635], [3.505, 1.994, 7.014], [4.819, 3.685, 10.206], [3.687, 9.95, 3.066], [1.318, 8.15, 9.056], [8.248, 6.009, 1.27], [6.488, 5.78, 9.396], [1.3, 5.584, 7.759], [3.526, 7.67, 4.895], [2.783, 4.568, 1.651], [7.16, 6.088, 4.88], [0.072, 9.98, 7.669], [5.785, 8.514, 2.861], [2.779, 9.663, 7.399], [7.144, 8.088, 0.098], [2.333, 3.125, 9.749], [8.91, 4.407, 7.13], [9.58, 8.965, 0.334], [10.109, 4.248, 2.31], [2.088, 5.566, 4.073], [0.21, 1.589, 2.831], [9.582, 6.126, 3.634], [7.702, 2.484, 2.466], [8.853, 1.884, 6.803], [6.05, 4.693, 6.862], [3.698, 4.633, 8.024], [0.955, 2.655, 7.958], [4.716, 5.328, 4.453], [7.776, 9.914, 1.919], [4.696, 0.798, 8.962], [6.393, 1.465, 6.971], [3.621, 7.149, 7.595], [7.556, 0.397, 9.621], [9.938, 2.395, 0.227], [8.011, 9.692, 6.422], [8.155, 8.308, 4.01], [2.495, 1.75, 4.041], [5.079, 2.144, 3.247], [2.949, 6.225, 9.911], [3.422, 1.838, 1.407], [9.42, 6.928, 6.064], [0.237, 0.548, 5.241], [4.108, 9.183, 0.733]], "Si": [[0.995, 2.086, 9.563], [6.695, 2.193, 3.711], [3.703, 1.342, 3.073], [4.115, 0.561, 7.37], [3.491, 6.348, 3.995], [8.001, 9.423, 0.393], [8.531, 6.909, 4.738], [4.275, 8.625, 2.245], [0.097, 7.596, 10.015], [2.498, 6.186, 1.244], [1.439, 9.64, 8.429], [7.697, 6.586, 9.985], [9.671, 5.807, 1.96], [7.129, 9.352, 3.28], [6.106, 4.874, 5.211], [6.565, 0.163, 5.973], [2.788, 6.019, 8.303], [9.38, 0.366, 6.464], [3.463, 3.434, 0.729], [0.849, 1.764, 4.28]]}}, "run_times": ["a learned potential's quench at 7 K/ps in LAMMPS, 4 melts to a run, 4 runs (398 to 403 atoms): 4,149 to 4,191 s each on 4 vCPUs (AMD EPYC).", "a learned potential's quench of 6 small cells in LAMMPS (81 atoms): 197 s on 4 vCPUs (AMD EPYC).", "r²SCAN relaxation, 6 runs (79 to 81 atoms): 24 to 99 s each on 16 vCPUs (Intel Xeon).", "r²SCAN single point, 6 runs (79 to 81 atoms): 8 to 15 s each on 16 vCPUs (Intel Xeon).", "HSE06 single point, 6 runs (79 to 81 atoms): 17 to 40 s each on 16 vCPUs (AMD EPYC, Intel Xeon)."]}